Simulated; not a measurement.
{"series": "Ordered monolayers: R–NH₂ → RNH₂*; bare Cu₂O(111); 4.84 molecules per nm²", "what_changes": "the tail", "about": "These values are gathered from the members' own records, and the series may have further members that aren't given here. A pair of members is compared in the methods that have both. The methods disagree on it if two put it in opposite orders, each by more than any stated margin, and it's otherwise too close to tell if one is within that margin. Signs are counted likewise. A percentage is null where the mean size is within the margin. Agreement between methods doesn't show that they're right.", "quantities": [{"quantity": "the energy of the equation, per molecule, in eV", "methods_and_checks": ["Plane-wave PAW DFT in VASP 6.6.1, at 0 K with no vibrations. rev-vdW-DF2 relaxed the structures, and r²SCAN+rVV10, optB88-vdW and BEEF-vdW are single points on those. These calculations missed our marks against measured monolayers, as their changes of work function are off by 69 to 87%, mostly too negative, and their energies are unchecked. A second, harder search of 55 random layers found a packing over 0.1 eV lower for 3 of them, by up to 0.3 eV (16%). It moved their changes of work function, which depend strongly on the packing, by about 0.14 eV (12%) on average, and by up to 1.6 eV."], "members": [{"member": "R = butyl", "note": "Not every molecule has a bond to the face, going by distances. One of the face's Cu has moved by 1.1 Å under the layer, and the values include that change of the face.", "rev-vdW-DF2": -1.53, "r²SCAN+rVV10": -1.62, "optB88-vdW": -1.71, "BEEF-vdW": -1.22}, {"member": "R = phenyl", "note": "Not every molecule has a bond to the face, going by distances. One of the face's Cu has moved by 1.1 Å under the layer, and the values include that change of the face.", "rev-vdW-DF2": -1.32, "r²SCAN+rVV10": -1.44, "optB88-vdW": -1.51, "BEEF-vdW": -0.96}, {"member": "R = octyl", "note": "Not every molecule has a bond to the face, going by distances. One of the face's Cu has moved by 1.2 Å under the layer, and the values include that change of the face.", "rev-vdW-DF2": -1.86, "r²SCAN+rVV10": -1.96, "optB88-vdW": -2.18, "BEEF-vdW": -1.46}, {"member": "R = dodecyl", "note": "Not every molecule has a bond to the face, going by distances. One of the face's Cu has moved by 1.2 Å under the layer, and the values include that change of the face.", "rev-vdW-DF2": -2.19, "r²SCAN+rVV10": -2.31, "optB88-vdW": -2.64, "BEEF-vdW": -1.74}, {"member": "R = octadecyl", "note": "Not every molecule has a bond to the face, going by distances. One of the face's Cu has moved by 1.5 Å under the layer, and the values include that change of the face.", "rev-vdW-DF2": -2.66, "r²SCAN+rVV10": -2.75, "optB88-vdW": -3.33, "BEEF-vdW": -2.12}], "agreement": {"margin": 0.1, "all methods": {"on_each_member's_sign": {"agree": 5, "disagree": 0}, "on_each_pair's_order": {"agree": 10, "disagree": 0}}, "r²SCAN+rVV10 against rev-vdW-DF2": {"on_each_member's_sign": {"agree": 5, "disagree": 0}, "on_each_pair's_order": {"agree": 10, "disagree": 0}, "mean_difference": -0.104, "mean_absolute_difference_as_percent_of_the_mean_size": 5.4, "mean_absolute_difference_in_changes_between_members_as_percent_of_their_mean_size": 2.7}, "optB88-vdW against rev-vdW-DF2": {"on_each_member's_sign": {"agree": 5, "disagree": 0}, "on_each_pair's_order": {"agree": 10, "disagree": 0}, "mean_difference": -0.362, "mean_absolute_difference_as_percent_of_the_mean_size": 18.9, "mean_absolute_difference_in_changes_between_members_as_percent_of_their_mean_size": 37.1}, "BEEF-vdW against rev-vdW-DF2": {"on_each_member's_sign": {"agree": 5, "disagree": 0}, "on_each_pair's_order": {"agree": 10, "disagree": 0}, "mean_difference": 0.412, "mean_absolute_difference_as_percent_of_the_mean_size": 21.5, "mean_absolute_difference_in_changes_between_members_as_percent_of_their_mean_size": 16.5}}}, {"quantity": "the change of work function, in eV", "methods_and_checks": ["Plane-wave PAW DFT in VASP 6.6.1, at 0 K with no vibrations. rev-vdW-DF2 relaxed the structures, and r²SCAN+rVV10, optB88-vdW and BEEF-vdW are single points on those. These calculations missed our marks against measured monolayers, as their changes of work function are off by 69 to 87%, mostly too negative, and their energies are unchecked. A second, harder search of 55 random layers found a packing over 0.1 eV lower for 3 of them, by up to 0.3 eV (16%). It moved their changes of work function, which depend strongly on the packing, by about 0.14 eV (12%) on average, and by up to 1.6 eV."], "members": [{"member": "R = butyl", "note": "Not every molecule has a bond to the face, going by distances. One of the face's Cu has moved by 1.1 Å under the layer, and the values include that change of the face.", "rev-vdW-DF2": -2.37, "r²SCAN+rVV10": -2.39, "optB88-vdW": -2.37, "BEEF-vdW": -2.31}, {"member": "R = phenyl", "note": "Not every molecule has a bond to the face, going by distances. One of the face's Cu has moved by 1.1 Å under the layer, and the values include that change of the face.", "rev-vdW-DF2": -1.65, "r²SCAN+rVV10": -1.67, "optB88-vdW": -1.67, "BEEF-vdW": -1.6}, {"member": "R = octyl", "note": "Not every molecule has a bond to the face, going by distances. One of the face's Cu has moved by 1.2 Å under the layer, and the values include that change of the face.", "rev-vdW-DF2": -2.47, "r²SCAN+rVV10": -2.5, "optB88-vdW": -2.48, "BEEF-vdW": -2.42}, {"member": "R = dodecyl", "note": "Not every molecule has a bond to the face, going by distances. One of the face's Cu has moved by 1.2 Å under the layer, and the values include that change of the face.", "rev-vdW-DF2": -2.33, "r²SCAN+rVV10": -2.36, "optB88-vdW": -2.35, "BEEF-vdW": -2.27}, {"member": "R = octadecyl", "note": "Not every molecule has a bond to the face, going by distances. One of the face's Cu has moved by 1.5 Å under the layer, and the values include that change of the face.", "rev-vdW-DF2": -2.45, "r²SCAN+rVV10": -2.48, "optB88-vdW": -2.46, "BEEF-vdW": -2.39}], "agreement": {"margin": 0.3, "all methods": {"on_each_member's_sign": {"agree": 5, "disagree": 0}, "on_each_pair's_order": {"agree": 4, "disagree": 0, "too_close_to_tell": 6}}, "r²SCAN+rVV10 against rev-vdW-DF2": {"on_each_member's_sign": {"agree": 5, "disagree": 0}, "on_each_pair's_order": {"agree": 4, "disagree": 0, "too_close_to_tell": 6}, "mean_difference": -0.026, "mean_absolute_difference_as_percent_of_the_mean_size": 1.2, "mean_absolute_difference_in_changes_between_members_as_percent_of_their_mean_size": 1.7}, "optB88-vdW against rev-vdW-DF2": {"on_each_member's_sign": {"agree": 5, "disagree": 0}, "on_each_pair's_order": {"agree": 4, "disagree": 0, "too_close_to_tell": 6}, "mean_difference": -0.012, "mean_absolute_difference_as_percent_of_the_mean_size": 0.5, "mean_absolute_difference_in_changes_between_members_as_percent_of_their_mean_size": 2.8}, "BEEF-vdW against rev-vdW-DF2": {"on_each_member's_sign": {"agree": 5, "disagree": 0}, "on_each_pair's_order": {"agree": 4, "disagree": 0, "too_close_to_tell": 6}, "mean_difference": 0.056, "mean_absolute_difference_as_percent_of_the_mean_size": 2.5, "mean_absolute_difference_in_changes_between_members_as_percent_of_their_mean_size": 1.7}}}]}